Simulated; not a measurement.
{"formula": "LaCu3S3", "space_group": "P-31m", "property": "band gap", "method": {"name": "HSE06, without phonons or spin–orbit coupling, but for the values that name the coupling", "program": "dft", "known_error": "In our tests on 80 compounds of Cu or Ag, HSE06 missed the measured gap by 0.35 eV on average, and was usually too narrow."}, "structure": {"cell": {"a": 6.75, "c": 6.672}, "sites": [["La", "2c", "1/3", "2/3", 0], ["Cu", "6k", 0.34, 0, 0.3729], ["S", "6k", 0.3296, 0, 0.7318]], "relaxed_in": "r²SCAN", "starting_structure": "a guess, made by putting other elements into another crystal's structure, and relaxing or resizing it with learned potentials"}, "values": {"band_gap_eV": 2.04, "gap_type": "indirect", "valence_top_at": "Γ", "conduction_bottom_at": "L", "least_direct_gap_eV": 2.36, "least_direct_gap_at": "Γ", "band_gap_with_spin_orbit_eV": 2.03}, "ground_state": {"method": "r²SCAN", "program": "dft", "energy_above_hull_meV_per_atom": 38, "band_gap_eV": 1.43, "magnetic_order": "none"}, "notes_on_the_results": {"notes": ["The gap with spin–orbit coupling is HSE06's, less the 0.01 eV that the coupling takes from the gap in r²SCAN on this structure."]}, "run_times": {"this_property": ["HSE06 single point (14 atoms, 4×4×4 k-mesh): 21 s on 16 vCPUs (AMD EPYC).", "r²SCAN+SOC single point with band energies (14 atoms, 4×4×4 k-mesh, with a search for the band edges over many further k-points): 18 s on 16 vCPUs (AMD EPYC).", "Together these used 10 vCPU-minutes.", "Of these, the runs added for a study of the band edges with spin–orbit coupling (methods run: r²SCAN+SOC) used 4.8 vCPU-minutes.", "A calculation may also rest on runs that weren't added for it."]}}